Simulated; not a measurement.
{"material": "P6₃mc CdSe(0001)A on Fm-3m Li₂O(111)", "family": "junctions of semiconductors and insulators", "design": {"substrate": "Li2O", "film": "CdSe", "fit": 1}, "method": "One abrupt interface between two stoichiometric slabs in vacuum, at 0 K, with the film strained to the substrate. Indices are on the axes of each space group's standard setting. Each crystal was relaxed beforehand in r²SCAN+rVV10 in VASP. The learned potential PET-MAD ranked its faces and endings, and with D3 chose the arrangement, and but for magnetic metals and some other magnets set the film's thinning and inner displacements and each slab's far face, which DFT holds as they are. r²SCAN+rVV10 in our DFT code (PAW, 480 eV, dipole correction) relaxed up to 6 Å on each side of the interface, and the same atoms of each slab alone, for up to three pairs of endings. The values are those of the pair with the highest work of separation less the cost of its two cuts, which is the potential's less what the bare slabs gain in DFT. Band edges are those of the unstrained bulk crystals in HSE06, plus any spin–orbit shift from r²SCAN in VASP, lined up by the atoms' potentials in each slab's middle, and followed to the interface along any field there.", "check_against_measurements": {"summary": "The valence offsets were compared with published measurements on 103 pairs, whatever face was measured, and the conduction offsets on 40, many of them derived from measured gaps. They were 0.91 and 0.93 eV off (root mean square). Half of the valence offsets were within 0.38 eV, but 19 missed by over 1 eV, and the worst by 3.9 eV. Sorted afterwards, those with a face that is said to be made neutral by a partly filled plane, or with a warning of a field, did no better than predicting no change, and those with a gap of over 6 eV were about 1.2 eV off. The work and the dipole are unchecked. About a fifth of the library was added after this comparison: most of its magnets, ordered alloys and semimetals, every crystal of over 24 atoms, and those with Pr, Nd or a noble gas.", "properties": {"valence offset": {"bar": "missed, with a mean error in a change of 0.92 eV, against a bar of 0.35 and 1.76 for predicting no change", "least_change_taken_as_resolved": "0.95 eV"}, "conduction offset": {"bar": "missed, with a mean error in a change of 0.70 eV, against a bar of 0.35 and 1.42 for predicting no change", "least_change_taken_as_resolved": "0.95 eV"}}}, "known_limit": "Our DFT code often warns that a k-mesh, which is shifted off Γ, lacks the crystal's symmetry. For 107 bulk crystals with that warning, the HSE06 gaps were within 0.1 eV of VASP's. Its effect on the slabs is untested.", "warnings": ["Nothing tests how far the two crystals would react in time, or whether this interface could be grown. Other faces, endings or oxygen contents can give very different values."], "caution": "Some of these results are doubtful; see the notes after them.", "substrate": {"formula": "Li2O", "space_group": "Fm-3m", "lattice_lengths_A": [4.565, 4.565, 4.565], "face": "(111)", "cells_in_the_ending": 1, "outer_planes_before_relaxing": "Li, O at 0.7 Å, Li at 1.3 Å, Li at 2.6 Å", "on_the_relaxed_bare_face": "each element's outermost atom lies at a depth of 0.0 Å for Li and 0.6 Å for O", "hse06_gap_eV": 6.67, "r2scan_rvv10_gap_without_spin_orbit_coupling_eV": 5.72, "spin_orbit_coupling_included": false, "bare_ionisation_energy_eV": 4.97, "bare_electron_affinity_eV": -1.69}, "film": {"formula": "CdSe", "space_group": "P6_3mc", "lattice_lengths_A": [4.328, 4.328, 7.049], "face": "(0001)A", "cells_in_the_ending": 4, "outer_planes_before_relaxing": "Cd₃, Se₄ at 0.9 Å", "on_the_relaxed_bare_face": "each element's outermost atom lies at a depth of 0.0 Å for Cd and 0.0 Å for Se", "note": "The lattice lengths are the unstrained crystal's, and the bare levels the strained film's.", "hse06_gap_eV": 1.46, "r2scan_rvv10_gap_without_spin_orbit_coupling_eV": 1.08, "spin_orbit_coupling_included": true, "bare_ionisation_energy_eV": 5.67, "bare_electron_affinity_eV": 4.21}, "fit": "4 cells of CdSe(0001)A on 7 of Li₂O(111), with [1-210] along [2-31], in 63.2 Å² and 203 atoms; the film is strained by −1.4% and −1.4% in the plane and +1.3% along its normal", "values": {"valence_offset_eV": 1.07, "conduction_offset_eV": -4.14, "work_of_separation_J_per_m2": 0.5, "shortest_distance_across_A": 2.4, "interface_dipole_eV": 1.76, "alignment": "straddling (type I), with the lower conduction edge in CdSe and the higher valence edge in CdSe"}, "standard_errors": {}, "definitions": {"valence_offset_eV": "The film's valence edge less the substrate's.", "conduction_offset_eV": "The film's conduction edge less the substrate's.", "work_of_separation_J_per_m2": "The energy to part the interface into two relaxed slabs, with the film still strained.", "shortest_distance_across_A": "The shortest distance between an atom of the substrate and one of the film.", "interface_dipole_eV": "How far joining raises the film's levels against the substrate's, from where a common vacuum level puts them."}, "search": ["the learned potential PET-MAD, with D3's dispersion, relaxed 32 placings of 2 pairs of endings, and has a work of separation of 0.69 J/m² for this one", "Li₂O ends, before relaxing and in one cell of its face, in Li, O at 0.7 Å, Li at 1.3 Å, Li at 2.6 Å", "CdSe(0001)A is made neutral by a partly filled outer plane, and ends, before relaxing and in 4 cells of its face, in Cd₃, Se₄ at 0.9 Å"], "other_endings": ["in the same DFT with CdSe ending in Se, Cd₄ at 2.7 Å, which ranks 0.51 J/m² behind: valence offset −0.79 eV, conduction offset −6.00 eV, dipole +0.39 eV and work of separation 0.11 J/m², with a bare ionisation energy of 6.15 eV for CdSe and Se–Li nearest across (its joined cell's furthest atom, of Se, moved 2.18 Å; less sure, for charge in r²SCAN's own bands, a rearranged joined cell and a rearranged bare slab)"], "bonding": "shortest distance across 2.40 Å (Cd–O, the film's atom first); contacts within 1.17 times their covalent radii and 0.7 Å of both atoms' shortest: Cd–O 3.2 per nm² at 2.40–2.41 Å, Cd–Li 12.7 per nm² at 2.65–3.06 Å, Se–Li 4.8 per nm² at 2.65–2.82 Å", "structure": {"cell_A": [[-1.614, 8.386, 0.0], [-6.455, -5.591, 0.0], [0.0, 0.0, 56.0]], "symbols": "Li O Li Li O Li Li O Li Li O Li Li O Li Li O Li Li O Li Li O Li Li O Li Li O Li Li O Li Li O Li Li O Li Li O Li Li O Li Li O Li Li O Li Li O Li Li O Li Li O Li Li O Li Li O Li Li O Li Li O Li Li O Li Li O Li Li O Li Li O Li Li O Li Li O Li Li O Li Li O Li Li O Li Li O Li Li O Li Li O Li Li O Li Li O Li Li O Li Li O Li Li O Li Li O Li Li O Li Li O Li Li O Li Li O Li Li O Li Li O Li Li O Li Cd Se Se Se Se Cd Cd Cd Cd Se Se Se Se Cd Cd Cd Cd Se Se Se Se Cd Cd Cd Cd Se Se Se Se Cd Cd Cd Cd Se Se Se Se Cd Cd Cd Cd Se Se Se Se Cd Cd Cd Cd Se Se Se Se Cd Cd Cd", "substrate_atoms": 147, "positions_from_the_learned_potential_A": [[-4.84, -0.93, 7.01], [-6.45, -0.0, 7.63], [-3.22, -1.86, 8.29], [-6.46, -0.0, 9.6], [-3.22, -1.86, 10.26], [-4.84, -0.93, 10.91], [-3.23, -1.86, 12.21], [-4.84, -0.93, 12.87], [-6.46, -0.0, 13.53], [-4.84, -0.93, 14.85], [-6.46, -0.0, 15.51], [-3.23, -1.86, 16.17], [-6.46, -0.0, 17.48], [-3.23, -1.86, 18.14], [-4.84, -0.93, 18.8], [-3.24, -1.87, 20.11], [-4.84, -0.95, 20.75], [-6.47, -0.0, 21.38], [-4.85, -0.89, 22.73], [-4.84, -2.73, 23.58], [-3.16, -1.71, 24.04], [-6.45, 1.86, 7.01], [-8.07, 2.79, 7.63], [-4.84, 0.93, 8.29], [-1.61, 8.38, 9.6], [-4.84, 0.93, 10.26], [-6.45, 1.86, 10.91], [-4.84, 0.93, 12.21], [-6.46, 1.86, 12.87], [-1.61, 8.39, 13.53], [-6.46, 1.86, 14.85], [-1.61, 8.39, 15.51], [-4.84, 0.93, 16.17], [-1.61, 8.39, 17.48], [-4.84, 0.93, 18.14], [-6.46, 1.86, 18.8], [-4.84, 0.94, 20.1], [-6.45, 1.87, 20.72], [-8.05, 2.8, 21.39], [-6.43, 1.86, 22.67], [-6.46, 0.01, 23.26], [-4.81, 0.92, 24.01], [-3.23, 1.86, 7.01], [-4.84, 2.79, 7.63], [-1.61, 0.93, 8.29], [-4.84, 2.79, 9.6], [-1.61, 0.93, 10.26], [-3.23, 1.86, 10.91], [-1.61, 0.93, 12.21], [-3.23, 1.86, 12.87], [-4.84, 2.8, 13.53], [-3.23, 1.86, 14.85], [-4.84, 2.8, 15.51], [-1.61, 0.93, 16.17], [-4.84, 2.8, 17.48], [-1.61, 0.93, 18.14], [-3.23, 1.86, 18.8], [-1.61, 0.93, 20.11], [-3.23, 1.86, 20.73], [-4.84, 2.81, 21.42], [-3.19, 1.8, 22.67], [-3.22, 0.01, 23.3], [-1.65, 0.95, 24.23], [-4.84, 4.66, 7.01], [-4.84, -2.8, 7.63], [-3.22, 3.73, 8.29], [-4.84, -2.8, 9.6], [-3.22, 3.73, 10.26], [-4.84, 4.66, 10.91], [-3.23, 3.73, 12.21], [-4.84, 4.66, 12.87], [-4.84, -2.8, 13.53], [-4.84, 4.66, 14.85], [-4.84, -2.8, 15.51], [-3.23, 3.73, 16.17], [-4.84, -2.8, 17.48], [-3.23, 3.73, 18.14], [-4.84, 4.66, 18.8], [-3.23, 3.73, 20.11], [-4.84, 4.68, 20.81], [-4.85, -2.8, 21.44], [-4.84, 4.64, 22.86], [-4.88, 2.77, 23.35], [-3.23, 3.48, 24.02], [-6.45, -3.73, 7.01], [-1.61, 2.79, 7.63], [-6.45, 3.73, 8.29], [-1.61, 2.79, 9.6], [-6.45, 3.73, 10.26], [-6.45, -3.73, 10.91], [-6.46, 3.73, 12.21], [-6.46, -3.73, 12.87], [-1.61, 2.8, 13.53], [-6.46, -3.73, 14.85], [-1.61, 2.8, 15.51], [-6.46, 3.73, 16.17], [-1.61, 2.8, 17.48], [-6.46, 3.73, 18.14], [-6.46, -3.73, 18.8], [-6.45, 3.73, 20.11], [-6.44, -3.72, 20.77], [-1.61, 2.81, 21.4], [-6.54, -3.76, 22.77], [-8.05, 2.78, 23.31], [-6.54, 3.66, 24.06], [-1.61, 4.66, 7.01], [-3.23, 5.59, 7.63], [-6.45, -1.86, 8.29], [-3.23, 5.59, 9.6], [-6.45, -1.86, 10.26], [-1.61, 4.66, 10.91], [-6.46, -1.86, 12.21], [-1.61, 4.66, 12.87], [-3.23, 5.59, 13.53], [-1.61, 4.66, 14.85], [-3.23, 5.59, 15.51], [-6.46, -1.86, 16.17], [-3.23, 5.59, 17.48], [-6.46, -1.86, 18.14], [-1.61, 4.66, 18.8], [-6.45, -1.87, 20.1], [-1.64, 4.67, 20.75], [-3.24, 5.6, 21.41], [-1.65, 4.67, 22.72], [-1.63, 2.79, 23.31], [-6.6, -1.78, 23.98], [-1.61, -0.93, 7.01], [-3.23, -0.0, 7.63], [-1.61, 6.52, 8.29], [-3.23, -0.0, 9.6], [-1.61, 6.52, 10.26], [-1.61, -0.93, 10.91], [-1.61, 6.52, 12.21], [-1.61, -0.93, 12.87], [-3.23, -0.0, 13.53], [-1.61, -0.93, 14.85], [-3.23, -0.0, 15.51], [-1.61, 6.52, 16.17], [-3.23, -0.0, 17.48], [-1.61, 6.52, 18.14], [-1.61, -0.93, 18.8], [-1.62, 6.53, 20.1], [-1.61, -0.94, 20.76], [-3.23, -0.02, 21.39], [-1.58, -0.83, 22.74], [-3.2, 5.54, 23.58], [-1.49, 6.59, 24.02], [-1.97, 7.32, 48.99], [-3.52, 2.68, 48.16], [-5.98, -4.42, 47.96], [-6.82, -0.04, 47.97], [-2.66, -1.51, 47.89], [-2.04, 0.97, 46.92], [-5.75, 2.24, 46.94], [-5.19, -2.0, 47.2], [-2.77, 4.81, 46.92], [-1.92, 0.82, 44.3], [-5.95, 2.21, 44.31], [-5.15, -1.98, 44.49], [-2.73, 5.0, 44.3], [-3.53, 2.68, 43.45], [-5.95, -4.31, 43.45], [-6.76, -0.12, 43.45], [-2.73, -1.51, 43.45], [-3.53, 2.68, 40.8], [-5.95, -4.31, 40.8], [-6.76, -0.12, 40.8], [-2.73, -1.51, 40.8], [-1.92, 0.81, 39.88], [-5.95, 2.21, 39.88], [-5.15, -1.98, 39.88], [-2.73, 5.01, 39.88], [-1.92, 0.82, 37.23], [-5.95, 2.21, 37.23], [-5.15, -1.98, 37.23], [-2.73, 5.01, 37.23], [-3.53, 2.68, 36.31], [-5.95, -4.31, 36.31], [-6.76, -0.12, 36.31], [-2.73, -1.51, 36.31], [-3.53, 2.68, 33.66], [-5.95, -4.31, 33.66], [-6.76, -0.12, 33.66], [-2.73, -1.51, 33.66], [-1.92, 0.81, 32.74], [-5.95, 2.21, 32.74], [-5.15, -1.98, 32.74], [-2.73, 5.01, 32.74], [-1.94, 0.82, 30.14], [-5.91, 2.18, 30.04], [-5.18, -2.02, 30.09], [-2.75, 5.07, 30.09], [-3.45, 2.73, 29.17], [-5.99, -4.35, 29.2], [-6.78, -0.17, 29.15], [-2.78, -1.47, 29.17], [-3.31, 2.67, 26.52], [-6.21, -4.51, 26.56], [-6.77, -0.25, 26.48], [-2.78, -1.08, 26.57], [-5.83, 2.24, 26.59], [-4.93, -2.37, 26.01], [-2.98, 5.23, 25.98]], "relaxed_positions_A": [[-4.84, -0.93, 7.01], [-6.45, -0.0, 7.63], [-3.22, -1.86, 8.29], [-6.46, -0.0, 9.6], [-3.22, -1.86, 10.26], [-4.84, -0.93, 10.91], [-3.23, -1.86, 12.21], [-4.84, -0.93, 12.87], [-6.46, 0.0, 13.53], [-4.84, -0.93, 14.85], [-6.46, 0.0, 15.51], [-3.23, -1.86, 16.17], [-6.46, 0.0, 17.48], [-3.23, -1.86, 18.14], [-4.84, -0.93, 18.8], [-3.24, -1.87, 20.11], [-4.85, -0.96, 20.76], [-6.47, -0.01, 21.39], [-4.85, -0.9, 22.74], [-4.85, -2.73, 23.64], [-3.14, -1.71, 24.08], [-6.45, 1.86, 7.01], [-8.07, 2.79, 7.63], [-4.84, 0.93, 8.29], [-1.61, 8.38, 9.6], [-4.84, 0.93, 10.26], [-6.45, 1.86, 10.91], [-4.84, 0.93, 12.21], [-6.46, 1.86, 12.87], [-1.61, 8.39, 13.53], [-6.46, 1.86, 14.85], [-1.61, 8.39, 15.51], [-4.84, 0.93, 16.17], [-1.61, 8.39, 17.48], [-4.84, 0.93, 18.14], [-6.46, 1.86, 18.8], [-4.84, 0.94, 20.11], [-6.45, 1.87, 20.73], [-8.05, 2.8, 21.4], [-6.43, 1.86, 22.67], [-6.46, 0.01, 23.28], [-4.82, 0.91, 24.04], [-3.23, 1.86, 7.01], [-4.84, 2.79, 7.63], [-1.61, 0.93, 8.29], [-4.84, 2.79, 9.6], [-1.61, 0.93, 10.26], [-3.23, 1.86, 10.91], [-1.61, 0.93, 12.21], [-3.23, 1.86, 12.87], [-4.84, 2.8, 13.53], [-3.23, 1.86, 14.85], [-4.84, 2.8, 15.51], [-1.61, 0.93, 16.17], [-4.84, 2.8, 17.48], [-1.61, 0.93, 18.14], [-3.23, 1.86, 18.8], [-1.61, 0.93, 20.11], [-3.23, 1.86, 20.74], [-4.84, 2.81, 21.43], [-3.19, 1.79, 22.68], [-3.22, 0.01, 23.32], [-1.65, 0.95, 24.26], [-4.84, 4.66, 7.01], [-4.84, -2.8, 7.63], [-3.22, 3.73, 8.29], [-4.84, -2.8, 9.6], [-3.22, 3.73, 10.26], [-4.84, 4.66, 10.91], [-3.23, 3.73, 12.21], [-4.84, 4.66, 12.87], [-4.84, -2.8, 13.53], [-4.84, 4.66, 14.85], [-4.84, -2.8, 15.51], [-3.23, 3.73, 16.17], [-4.84, -2.8, 17.48], [-3.23, 3.73, 18.14], [-4.84, 4.66, 18.8], [-3.23, 3.73, 20.11], [-4.84, 4.68, 20.83], [-4.85, -2.8, 21.44], [-4.84, 4.65, 22.89], [-4.88, 2.77, 23.38], [-3.24, 3.48, 24.04], [-6.45, -3.73, 7.01], [-1.61, 2.79, 7.63], [-6.45, 3.73, 8.29], [-1.61, 2.79, 9.6], [-6.45, 3.73, 10.26], [-6.45, -3.73, 10.91], [-6.46, 3.73, 12.21], [-6.46, -3.73, 12.87], [-1.61, 2.8, 13.53], [-6.46, -3.73, 14.85], [-1.61, 2.8, 15.51], [-6.46, 3.73, 16.17], [-1.61, 2.8, 17.48], [-6.46, 3.73, 18.14], [-6.46, -3.73, 18.8], [-6.45, 3.73, 20.11], [-6.44, -3.72, 20.78], [-1.61, 2.81, 21.41], [-6.53, -3.76, 22.78], [-8.05, 2.79, 23.33], [-6.54, 3.66, 24.09], [-1.61, 4.66, 7.01], [-3.23, 5.59, 7.63], [-6.45, -1.86, 8.29], [-3.23, 5.59, 9.6], [-6.45, -1.86, 10.26], [-1.61, 4.66, 10.91], [-6.46, -1.86, 12.21], [-1.61, 4.66, 12.87], [-3.23, 5.59, 13.53], [-1.61, 4.66, 14.85], [-3.23, 5.59, 15.51], [-6.46, -1.86, 16.17], [-3.23, 5.59, 17.48], [-6.46, -1.86, 18.14], [-1.61, 4.66, 18.8], [-6.45, -1.87, 20.11], [-1.64, 4.67, 20.76], [-3.25, 5.6, 21.42], [-1.66, 4.67, 22.73], [-1.63, 2.79, 23.33], [-6.61, -1.78, 24.0], [-1.61, -0.93, 7.01], [-3.23, -0.0, 7.63], [-1.61, 6.52, 8.29], [-3.23, -0.0, 9.6], [-1.61, 6.52, 10.26], [-1.61, -0.93, 10.91], [-1.61, 6.52, 12.21], [-1.61, -0.93, 12.87], [-3.23, 0.0, 13.53], [-1.61, -0.93, 14.85], [-3.23, 0.0, 15.51], [-1.61, 6.52, 16.17], [-3.23, 0.0, 17.48], [-1.61, 6.52, 18.14], [-1.61, -0.93, 18.8], [-1.62, 6.53, 20.1], [-1.61, -0.94, 20.77], [-3.24, -0.03, 21.39], [-1.58, -0.83, 22.74], [-3.19, 5.54, 23.63], [-1.48, 6.59, 24.04], [-1.97, 7.31, 49.04], [-3.52, 2.67, 48.21], [-5.98, -4.43, 48.01], [-6.82, -0.05, 48.02], [-2.66, -1.52, 47.93], [-2.04, 0.96, 46.97], [-5.75, 2.23, 46.98], [-5.19, -2.01, 47.25], [-2.77, 4.8, 46.96], [-1.92, 0.81, 44.35], [-5.95, 2.2, 44.36], [-5.15, -1.99, 44.53], [-2.73, 4.99, 44.35], [-3.53, 2.67, 43.49], [-5.95, -4.32, 43.49], [-6.76, -0.13, 43.49], [-2.73, -1.53, 43.49], [-3.53, 2.67, 40.84], [-5.95, -4.32, 40.84], [-6.76, -0.13, 40.84], [-2.73, -1.53, 40.84], [-1.92, 0.8, 39.92], [-5.95, 2.2, 39.92], [-5.15, -1.99, 39.92], [-2.73, 5.0, 39.92], [-1.92, 0.8, 37.28], [-5.95, 2.2, 37.28], [-5.15, -1.99, 37.28], [-2.73, 5.0, 37.28], [-3.53, 2.67, 36.35], [-5.95, -4.32, 36.35], [-6.76, -0.13, 36.35], [-2.73, -1.53, 36.35], [-3.53, 2.67, 33.71], [-5.95, -4.32, 33.71], [-6.76, -0.13, 33.71], [-2.73, -1.53, 33.71], [-1.92, 0.8, 32.78], [-5.95, 2.2, 32.78], [-5.15, -1.99, 32.78], [-2.73, 5.0, 32.78], [-1.93, 0.82, 30.18], [-5.9, 2.17, 30.1], [-5.17, -2.03, 30.15], [-2.74, 5.07, 30.15], [-3.44, 2.73, 29.22], [-5.98, -4.36, 29.23], [-6.78, -0.18, 29.18], [-2.78, -1.48, 29.21], [-3.27, 2.67, 26.58], [-6.19, -4.55, 26.6], [-6.75, -0.25, 26.52], [-2.79, -1.08, 26.63], [-5.79, 2.22, 26.63], [-4.95, -2.37, 26.01], [-2.97, 5.24, 26.0]], "largest_force_eV_per_A": 0.044}, "notes_on_the_results": {"warnings": ["CdSe's bare levels, and so the dipole, are those of its partly filled plane, and may be far from a real surface's. So may the line-up, where the crystals hardly bond."]}, "run_times": ["structure search with the learned potential PET-MAD and D3 (203 atoms): 581 s on 16 vCPUs (AMD EPYC).", "r²SCAN+rVV10 potentials and edges of a bulk crystal in our DFT code, 2 runs (3 to 4 atoms): 4 to 6 s each on 16 vCPUs (AMD EPYC).", "HSE06 band edges of a bulk crystal in our DFT code, 2 runs (3 to 4 atoms): 4 to 26 s each on 16 vCPUs (AMD EPYC, Intel Xeon).", "r²SCAN+rVV10 relaxation of a slab in our DFT code, 5 runs (56 to 203 atoms): 30 to 317 s each on 16 vCPUs (AMD EPYC, Intel Xeon).", "r²SCAN+rVV10 single point of a slab in our DFT code, 5 runs (56 to 203 atoms): 38 to 656 s each on 16 vCPUs (AMD EPYC)."]}